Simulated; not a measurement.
{"material": "P-3m1 BaMg₂P₂(0001) on R-3m Ba₃Nb₂O₈(0001)", "family": "junctions of semiconductors and insulators", "design": {"substrate": "Ba3Nb2O8", "film": "BaMg2P2", "fit": 1}, "method": "One abrupt interface between two stoichiometric slabs in vacuum, at 0 K, with the film strained to the substrate. Indices are on the axes of each space group's standard setting. Each crystal was relaxed beforehand in r²SCAN+rVV10 in VASP. The learned potential PET-MAD ranked its faces and endings, and with D3 chose the arrangement, and but for magnetic metals and some other magnets set the film's thinning and inner displacements and each slab's far face, which DFT holds as they are. r²SCAN+rVV10 in our DFT code (PAW, 480 eV, dipole correction) relaxed up to 6 Å on each side of the interface, and the same atoms of each slab alone, for up to three pairs of endings. The values are those of the pair with the highest work of separation less the cost of its two cuts, which is the potential's less what the bare slabs gain in DFT. Band edges are those of the unstrained bulk crystals in HSE06, plus any spin–orbit shift from r²SCAN in VASP, lined up by the atoms' potentials in each slab's middle, and followed to the interface along any field there.", "check_against_measurements": {"summary": "The valence offsets were compared with published measurements on 103 pairs, whatever face was measured, and the conduction offsets on 40, many of them derived from measured gaps. They were 0.91 and 0.93 eV off (root mean square). Half of the valence offsets were within 0.38 eV, but 19 missed by over 1 eV, and the worst by 3.9 eV. Sorted afterwards, those with a face that is said to be made neutral by a partly filled plane, or with a warning of a field, did no better than predicting no change, and those with a gap of over 6 eV were about 1.2 eV off. The work and the dipole are unchecked. About a fifth of the library was added after this comparison: most of its magnets, ordered alloys and semimetals, every crystal of over 24 atoms, and those with Pr, Nd or a noble gas.", "properties": {"valence offset": {"bar": "missed, with a mean error in a change of 0.92 eV, against a bar of 0.35 and 1.76 for predicting no change", "least_change_taken_as_resolved": "0.95 eV"}, "conduction offset": {"bar": "missed, with a mean error in a change of 0.70 eV, against a bar of 0.35 and 1.42 for predicting no change", "least_change_taken_as_resolved": "0.95 eV"}}}, "known_limit": "Our DFT code often warns that a k-mesh, which is shifted off Γ, lacks the crystal's symmetry. For 107 bulk crystals with that warning, the HSE06 gaps were within 0.1 eV of VASP's. Its effect on the slabs is untested.", "warnings": ["Nothing tests how far the two crystals would react in time, or whether this interface could be grown. Other faces, endings or oxygen contents can give very different values."], "caution": "Some of these results are doubtful; see the notes after them.", "substrate": {"formula": "Ba3Nb2O8", "space_group": "R-3m", "lattice_lengths_A": [6.006, 6.006, 21.349], "face": "(0001)", "cells_in_the_ending": 1, "outer_planes_before_relaxing": "Ba, O₃ at 0.7 Å, Nb at 1.3 Å, O at 2.6 Å", "on_the_relaxed_bare_face": "each element's outermost atom lies at a depth of 0.0 Å for Ba, 0.5 Å for O and 1.2 Å for Nb", "hse06_gap_eV": 6.19, "r2scan_rvv10_gap_without_spin_orbit_coupling_eV": 5.24, "spin_orbit_coupling_included": true, "bare_ionisation_energy_eV": 5.43, "bare_electron_affinity_eV": -0.76}, "film": {"formula": "BaMg2P2", "space_group": "P-3m1", "lattice_lengths_A": [4.35, 4.35, 7.578], "face": "(0001)", "cells_in_the_ending": 1, "outer_planes_before_relaxing": "Mg, P at 0.8 Å, Ba at 2.9 Å", "on_the_relaxed_bare_face": "each element's outermost atom lies at a depth of 0.0 Å for Mg, 0.5 Å for P and 2.6 Å for Ba", "note": "The lattice lengths are the unstrained crystal's, and the bare levels the strained film's.", "hse06_gap_eV": 1.76, "r2scan_rvv10_gap_without_spin_orbit_coupling_eV": 1.44, "spin_orbit_coupling_included": true, "bare_ionisation_energy_eV": 4.72, "bare_electron_affinity_eV": 2.97}, "fit": "7 cells of BaMg₂P₂(0001) on 4 of Ba₃Nb₂O₈(0001), with [1-540] along [1-210], in 125.0 Å² and 261 atoms; the film is strained by +4.4% and +4.4% in the plane and −2.2% along its normal", "values": {"valence_offset_eV": 3.83, "conduction_offset_eV": -0.6, "work_of_separation_J_per_m2": 0.99, "shortest_distance_across_A": 2.05, "interface_dipole_eV": 3.13, "alignment": "straddling (type I), with the lower conduction edge in BaMg₂P₂ and the higher valence edge in BaMg₂P₂"}, "standard_errors": {}, "definitions": {"valence_offset_eV": "The film's valence edge less the substrate's.", "conduction_offset_eV": "The film's conduction edge less the substrate's.", "work_of_separation_J_per_m2": "The energy to part the interface into two relaxed slabs, with the film still strained.", "shortest_distance_across_A": "The shortest distance between an atom of the substrate and one of the film.", "interface_dipole_eV": "How far joining raises the film's levels against the substrate's, from where a common vacuum level puts them."}, "search": ["the learned potential PET-MAD, with D3's dispersion, relaxed 32 placings, and has a work of separation of 0.96 J/m² for this one", "Ba₃Nb₂O₈ ends, before relaxing and in one cell of its face, in Ba, O₃ at 0.7 Å, Nb at 1.3 Å, O at 2.6 Å", "BaMg₂P₂ ends, before relaxing and in one cell of its face, in Mg, P at 0.8 Å, Ba at 2.9 Å"], "other_endings": [], "bonding": "shortest distance across 2.05 Å (Mg–O, the film's atom first); contacts within 1.17 times their covalent radii and 0.7 Å of both atoms' shortest: Mg–O 7.2 per nm² at 2.05–2.17 Å, Mg–Ba 0.8 per nm² at 2.94 Å, P–Ba 7.2 per nm² at 3.11–3.55 Å", "structure": {"cell_A": [[12.012, 0.0, 0.0], [-6.006, 10.403, 0.0], [0.0, 0.0, 56.0]], "symbols": "Ba O O O Nb O Ba O Nb O O O Ba Ba O O O Nb O Ba O Nb O O O Ba Ba O O O Nb O Ba O Nb O O O Ba Ba O O O Nb O Ba O Nb O O O Ba Ba O O O Nb O Ba O Nb O O O Ba Ba O O O Nb O Ba O Nb O O O Ba Ba O O O Nb O Ba O Nb O O O Ba Ba O O O Nb O Ba O Nb O O O Ba Ba O O O Nb O Ba O Nb O O O Ba Ba O O O Nb O Ba O Nb O O O Ba Ba O O O Nb O Ba O Nb O O O Ba Ba O O O Nb O Ba O Nb O O O Ba Mg P Ba P Mg Mg P Ba P Mg Mg P Ba P Mg Mg P Ba P Mg Mg P Ba P Mg Mg P Ba P Mg Mg P Ba P Mg Mg P Ba P Mg Mg P Ba P Mg Mg P Ba P Mg Mg P Ba P Mg Mg P Ba P Mg Mg P Ba P Mg Mg P Ba P Mg Mg P Ba P Mg Mg P Ba P Mg Mg P Ba P Mg Mg P Ba P Mg Mg P Ba P Mg Mg P Ba P Mg Mg P Ba P Mg", "substrate_atoms": 156, "positions_from_the_learned_potential_A": [[3.0, 5.2, 7.17], [10.68, 2.22, 7.76], [1.75, 2.94, 7.77], [-0.41, 5.25, 7.75], [3.0, 1.73, 8.38], [3.01, 5.19, 9.61], [-0.01, 3.48, 9.82], [3.01, 1.7, 10.23], [-3.0, 5.2, 11.45], [1.5, 4.33, 12.07], [-1.5, 4.33, 12.07], [0.0, 1.74, 12.07], [3.0, 1.73, 12.76], [-0.0, 3.47, 14.16], [1.51, 0.87, 14.85], [4.5, 0.87, 14.85], [3.0, 3.46, 14.85], [-3.0, 5.2, 15.48], [-0.0, 3.47, 16.72], [3.0, 1.73, 17.02], [0.0, 0.0, 17.32], [0.0, 3.47, 18.56], [4.5, 2.6, 19.18], [1.51, 2.6, 19.18], [3.0, 0.01, 19.18], [0.0, 0.0, 19.88], [3.0, 1.73, 21.27], [1.51, 4.34, 21.97], [-1.51, 4.34, 21.97], [0.0, 1.73, 21.97], [0.0, 3.47, 22.55], [3.04, 0.86, 23.85], [5.9, 10.13, 24.1], [0.01, 3.46, 24.37], [2.74, 1.37, 25.59], [1.09, 0.85, 26.28], [4.04, 0.64, 26.72], [2.92, 3.17, 25.7], [-0.0, 3.46, 26.71], [-0.0, 10.4, 7.17], [7.67, 7.42, 7.76], [-1.26, 8.14, 7.77], [2.59, 0.05, 7.75], [-0.0, 6.93, 8.38], [0.01, 10.39, 9.61], [-3.01, 8.68, 9.82], [0.01, 6.9, 10.23], [0.0, 0.0, 11.45], [-1.51, 9.53, 12.07], [-4.5, 9.53, 12.07], [-3.0, 6.94, 12.07], [0.0, 6.94, 12.76], [-3.0, 8.67, 14.16], [-1.5, 6.07, 14.85], [1.5, 6.07, 14.85], [0.0, 8.66, 14.85], [-6.01, 10.4, 15.48], [-3.0, 8.67, 16.72], [0.0, 6.94, 17.02], [-3.0, 5.2, 17.32], [-3.0, 8.67, 18.56], [1.5, 7.8, 19.18], [-1.5, 7.8, 19.18], [0.0, 5.21, 19.18], [-3.0, 5.2, 19.88], [-0.0, 6.94, 21.27], [-1.5, 9.54, 21.97], [-4.51, 9.54, 21.97], [-3.0, 6.93, 21.97], [-3.01, 8.69, 22.62], [0.74, 7.41, 23.85], [8.82, 5.42, 24.1], [-3.01, 8.42, 24.45], [0.44, 6.88, 25.59], [-1.21, 6.14, 25.69], [1.72, 5.71, 26.28], [0.42, 8.37, 26.72], [-2.4, 8.25, 27.0], [9.01, 5.2, 7.17], [4.67, 2.22, 7.76], [7.75, 2.94, 7.77], [5.59, 5.25, 7.75], [9.01, 1.73, 8.38], [-2.99, 5.19, 9.61], [6.0, 3.48, 9.82], [9.02, 1.7, 10.23], [3.0, 5.2, 11.45], [7.5, 4.33, 12.07], [4.51, 4.33, 12.07], [6.01, 1.74, 12.07], [9.01, 1.73, 12.76], [6.01, 3.47, 14.16], [7.51, 0.87, 14.85], [10.5, 0.87, 14.85], [9.01, 3.46, 14.85], [3.0, 5.2, 15.48], [6.01, 3.47, 16.72], [9.01, 1.73, 17.02], [6.01, 0.0, 17.32], [6.01, 3.47, 18.56], [10.5, 2.6, 19.18], [7.51, 2.6, 19.18], [9.01, 0.01, 19.18], [6.01, 0.0, 19.88], [9.01, 1.73, 21.27], [7.51, 4.34, 21.97], [4.5, 4.34, 21.97], [6.01, 1.73, 21.97], [6.02, 3.46, 22.62], [8.24, 2.14, 23.85], [0.0, 10.4, 23.98], [5.8, 3.6, 24.45], [8.83, 2.14, 25.6], [7.55, 1.38, 26.72], [10.31, 1.09, 25.7], [9.2, 3.83, 26.29], [5.35, 3.15, 27.0], [6.0, 10.4, 7.17], [1.67, 7.42, 7.76], [4.75, 8.14, 7.77], [8.6, 0.05, 7.75], [6.01, 6.93, 8.38], [-6.0, 10.39, 9.61], [3.0, 8.68, 9.82], [6.01, 6.9, 10.23], [6.01, 0.0, 11.45], [4.5, 9.53, 12.07], [1.51, 9.53, 12.07], [3.0, 6.94, 12.07], [6.01, 6.94, 12.76], [3.0, 8.67, 14.16], [4.51, 6.07, 14.85], [7.5, 6.07, 14.85], [6.01, 8.66, 14.85], [0.0, 10.4, 15.48], [3.0, 8.67, 16.72], [6.01, 6.94, 17.02], [3.0, 5.2, 17.32], [3.0, 8.67, 18.56], [7.5, 7.8, 19.18], [4.51, 7.8, 19.18], [6.01, 5.21, 19.18], [3.0, 5.2, 19.88], [6.01, 6.94, 21.27], [4.51, 9.54, 21.97], [1.5, 9.54, 21.97], [3.0, 6.93, 21.97], [2.99, 8.66, 22.62], [6.01, 6.94, 24.27], [3.28, 5.25, 24.1], [3.23, 8.78, 24.45], [6.01, 6.93, 26.11], [4.62, 5.78, 26.63], [7.7, 6.31, 26.63], [5.7, 8.71, 26.63], [3.06, 9.39, 27.0], [2.57, 2.97, 48.83], [3.43, 0.49, 48.33], [5.15, 2.48, 46.23], [2.57, 2.97, 44.21], [3.43, 0.49, 43.47], [2.57, 2.97, 41.63], [3.43, 0.49, 40.88], [5.15, 2.48, 38.84], [2.57, 2.97, 36.81], [3.43, 0.49, 36.06], [2.57, 2.97, 34.22], [3.43, 0.49, 33.47], [5.16, 2.52, 31.45], [2.52, 3.13, 29.24], [3.56, 0.69, 28.82], [-0.87, 5.94, 48.83], [-0.0, 3.46, 48.33], [1.71, 5.45, 46.23], [-0.86, 5.94, 44.21], [-0.0, 3.47, 43.47], [-0.86, 5.94, 41.63], [0.0, 3.47, 40.88], [1.72, 5.45, 38.84], [-0.86, 5.94, 36.81], [-0.0, 3.47, 36.06], [-0.86, 5.94, 34.22], [0.0, 3.47, 33.47], [1.8, 5.51, 31.53], [-0.97, 5.82, 29.24], [0.0, 3.47, 29.63], [10.29, 1.48, 48.83], [5.14, 9.41, 48.33], [0.86, 0.99, 46.23], [10.29, 1.48, 44.21], [5.15, 9.41, 43.47], [10.3, 1.48, 41.63], [5.15, 9.41, 40.88], [0.86, 0.99, 38.84], [10.29, 1.48, 36.81], [5.15, 9.41, 36.06], [10.3, 1.48, 34.22], [5.15, 9.41, 33.47], [0.87, 0.88, 31.53], [10.47, 1.45, 29.24], [-5.71, 10.27, 27.89], [-4.3, 8.91, 48.83], [-3.44, 6.44, 48.33], [-1.72, 8.42, 46.23], [-4.29, 8.91, 44.21], [-3.43, 6.44, 43.47], [-4.29, 8.91, 41.63], [-3.43, 6.44, 40.88], [-1.72, 8.42, 38.84], [-4.29, 8.91, 36.81], [-3.43, 6.44, 36.06], [-4.29, 8.91, 34.22], [-3.43, 6.44, 33.47], [-1.76, 8.41, 31.45], [-4.08, 9.22, 29.45], [8.75, 5.01, 27.89], [6.86, 4.46, 48.83], [7.72, 1.98, 48.33], [9.44, 3.96, 46.23], [6.86, 4.46, 44.21], [7.72, 1.98, 43.47], [6.86, 4.46, 41.63], [7.72, 1.98, 40.88], [9.44, 3.96, 38.84], [6.86, 4.46, 36.81], [7.72, 1.98, 36.06], [6.86, 4.46, 34.22], [7.72, 1.98, 33.47], [9.34, 4.01, 31.53], [7.02, 4.13, 29.46], [7.83, 1.77, 28.82], [-0.01, 10.4, 48.83], [0.85, 7.92, 48.33], [2.57, 9.91, 46.23], [-0.0, 10.4, 44.21], [0.86, 7.92, 43.47], [-0.0, 10.4, 41.63], [0.86, 7.92, 40.88], [2.57, 9.91, 38.84], [-0.0, 10.4, 36.81], [0.86, 7.92, 36.06], [-0.0, 10.4, 34.22], [0.86, 7.92, 33.47], [2.6, 9.87, 31.45], [6.01, 0.0, 29.57], [0.62, 7.94, 28.82], [3.42, 7.43, 48.83], [4.29, 4.95, 48.33], [6.0, 6.93, 46.23], [3.43, 7.43, 44.21], [4.29, 4.95, 43.47], [3.43, 7.43, 41.63], [4.29, 4.95, 40.88], [6.0, 6.93, 38.84], [3.43, 7.43, 36.81], [4.29, 4.95, 36.06], [3.43, 7.43, 34.22], [4.29, 4.95, 33.47], [6.01, 6.93, 30.95], [3.07, 7.46, 29.46], [2.97, 5.51, 27.89]], "relaxed_positions_A": [[3.0, 5.2, 7.17], [10.68, 2.22, 7.76], [1.75, 2.94, 7.77], [-0.41, 5.25, 7.75], [3.0, 1.73, 8.38], [3.01, 5.19, 9.61], [-0.01, 3.48, 9.82], [3.01, 1.7, 10.23], [-3.0, 5.2, 11.45], [1.5, 4.33, 12.07], [-1.5, 4.33, 12.07], [0.0, 1.74, 12.07], [3.0, 1.73, 12.76], [0.0, 3.47, 14.16], [1.51, 0.87, 14.85], [4.5, 0.87, 14.85], [3.0, 3.46, 14.85], [-3.0, 5.2, 15.48], [0.0, 3.47, 16.72], [3.0, 1.73, 17.02], [0.0, 0.0, 17.32], [0.0, 3.47, 18.56], [4.5, 2.6, 19.18], [1.51, 2.6, 19.18], [3.0, 0.01, 19.18], [0.0, 0.0, 19.88], [3.0, 1.73, 21.27], [1.51, 4.34, 21.97], [-1.51, 4.34, 21.97], [0.0, 1.73, 21.97], [0.0, 3.47, 22.56], [3.05, 0.82, 23.82], [5.89, 10.12, 24.12], [0.0, 3.47, 24.36], [2.74, 1.35, 25.57], [1.08, 0.84, 26.26], [4.04, 0.63, 26.69], [2.92, 3.15, 25.64], [-0.0, 3.47, 26.72], [-0.0, 10.4, 7.17], [7.67, 7.42, 7.76], [-1.26, 8.14, 7.77], [2.59, 0.05, 7.75], [-0.0, 6.93, 8.38], [0.01, 10.39, 9.61], [-3.01, 8.68, 9.82], [0.01, 6.9, 10.23], [0.0, 0.0, 11.45], [-1.51, 9.53, 12.07], [-4.5, 9.53, 12.07], [-3.0, 6.94, 12.07], [0.0, 6.94, 12.76], [-3.0, 8.67, 14.16], [-1.5, 6.07, 14.85], [1.5, 6.07, 14.85], [0.0, 8.66, 14.85], [-6.01, 10.4, 15.48], [-3.0, 8.67, 16.72], [0.0, 6.94, 17.02], [-3.0, 5.2, 17.32], [-3.0, 8.67, 18.56], [1.5, 7.8, 19.18], [-1.5, 7.8, 19.18], [0.0, 5.21, 19.18], [-3.0, 5.2, 19.88], [0.0, 6.94, 21.27], [-1.5, 9.54, 21.97], [-4.51, 9.54, 21.97], [-3.0, 6.93, 21.97], [-3.01, 8.69, 22.63], [0.77, 7.43, 23.82], [8.82, 5.44, 24.12], [-3.02, 8.4, 24.45], [0.46, 6.89, 25.57], [-1.19, 6.15, 25.64], [1.73, 5.71, 26.26], [0.44, 8.38, 26.69], [-2.38, 8.24, 27.02], [9.01, 5.2, 7.17], [4.67, 2.22, 7.76], [7.75, 2.94, 7.77], [5.59, 5.25, 7.75], [9.01, 1.73, 8.38], [-2.99, 5.19, 9.61], [6.0, 3.48, 9.82], [9.02, 1.7, 10.23], [3.0, 5.2, 11.45], [7.5, 4.33, 12.07], [4.51, 4.33, 12.07], [6.01, 1.74, 12.07], [9.01, 1.73, 12.76], [6.01, 3.47, 14.16], [7.51, 0.87, 14.85], [10.5, 0.87, 14.85], [9.01, 3.46, 14.85], [3.0, 5.2, 15.48], [6.01, 3.47, 16.72], [9.01, 1.73, 17.02], [6.01, 0.0, 17.32], [6.01, 3.47, 18.56], [10.5, 2.6, 19.18], [7.51, 2.6, 19.18], [9.01, 0.01, 19.18], [6.01, 0.0, 19.88], [9.01, 1.73, 21.27], [7.51, 4.34, 21.97], [4.5, 4.34, 21.97], [6.01, 1.73, 21.97], [6.03, 3.46, 22.63], [8.2, 2.15, 23.82], [-0.0, 10.4, 24.03], [5.79, 3.62, 24.45], [8.81, 2.16, 25.57], [7.53, 1.38, 26.69], [10.28, 1.1, 25.64], [9.2, 3.84, 26.26], [5.32, 3.15, 27.02], [6.0, 10.4, 7.17], [1.67, 7.42, 7.76], [4.75, 8.14, 7.77], [8.6, 0.05, 7.75], [6.01, 6.93, 8.38], [-6.0, 10.39, 9.61], [3.0, 8.68, 9.82], [6.01, 6.9, 10.23], [6.01, 0.0, 11.45], [4.5, 9.53, 12.07], [1.51, 9.53, 12.07], [3.0, 6.94, 12.07], [6.01, 6.94, 12.76], [3.0, 8.67, 14.16], [4.51, 6.07, 14.85], [7.5, 6.07, 14.85], [6.01, 8.66, 14.85], [0.0, 10.4, 15.48], [3.0, 8.67, 16.72], [6.01, 6.94, 17.02], [3.0, 5.2, 17.32], [3.0, 8.67, 18.56], [7.5, 7.8, 19.18], [4.51, 7.8, 19.18], [6.01, 5.21, 19.18], [3.0, 5.2, 19.88], [6.01, 6.94, 21.27], [4.51, 9.54, 21.97], [1.5, 9.54, 21.97], [3.0, 6.93, 21.97], [2.99, 8.65, 22.63], [6.01, 6.94, 24.24], [3.31, 5.24, 24.12], [3.24, 8.79, 24.45], [6.01, 6.93, 26.08], [4.62, 5.78, 26.6], [7.69, 6.31, 26.6], [5.7, 8.71, 26.6], [3.07, 9.42, 27.02], [2.57, 2.97, 48.83], [3.43, 0.49, 48.34], [5.15, 2.48, 46.24], [2.57, 2.97, 44.22], [3.43, 0.49, 43.47], [2.57, 2.97, 41.63], [3.43, 0.49, 40.89], [5.15, 2.48, 38.85], [2.57, 2.97, 36.81], [3.43, 0.49, 36.07], [2.57, 2.97, 34.22], [3.43, 0.49, 33.48], [5.15, 2.52, 31.46], [2.52, 3.14, 29.2], [3.56, 0.69, 28.8], [-0.87, 5.94, 48.83], [-0.0, 3.46, 48.34], [1.71, 5.45, 46.24], [-0.86, 5.94, 44.22], [-0.0, 3.47, 43.47], [-0.86, 5.94, 41.63], [0.0, 3.47, 40.89], [1.72, 5.45, 38.85], [-0.86, 5.94, 36.81], [-0.0, 3.47, 36.07], [-0.86, 5.94, 34.22], [0.0, 3.47, 33.48], [1.82, 5.52, 31.55], [-0.98, 5.82, 29.2], [0.0, 3.47, 29.66], [10.29, 1.48, 48.83], [5.14, 9.41, 48.34], [0.86, 0.99, 46.24], [10.29, 1.48, 44.22], [5.15, 9.41, 43.47], [10.3, 1.48, 41.63], [5.15, 9.41, 40.89], [0.86, 0.99, 38.85], [10.29, 1.48, 36.81], [5.15, 9.41, 36.07], [10.3, 1.48, 34.22], [5.15, 9.41, 33.48], [0.87, 0.87, 31.55], [10.47, 1.45, 29.2], [-5.7, 10.27, 27.88], [-4.3, 8.91, 48.83], [-3.44, 6.44, 48.34], [-1.72, 8.42, 46.24], [-4.29, 8.91, 44.22], [-3.43, 6.44, 43.47], [-4.29, 8.91, 41.63], [-3.43, 6.44, 40.89], [-1.72, 8.42, 38.85], [-4.29, 8.91, 36.81], [-3.43, 6.44, 36.07], [-4.29, 8.91, 34.22], [-3.43, 6.44, 33.48], [-1.76, 8.4, 31.46], [-4.07, 9.21, 29.44], [8.74, 5.01, 27.88], [6.86, 4.46, 48.83], [7.72, 1.98, 48.34], [9.44, 3.96, 46.24], [6.86, 4.46, 44.22], [7.72, 1.98, 43.47], [6.86, 4.46, 41.63], [7.72, 1.98, 40.89], [9.44, 3.96, 38.85], [6.86, 4.46, 36.81], [7.72, 1.98, 36.07], [6.86, 4.46, 34.22], [7.72, 1.98, 33.48], [9.33, 4.02, 31.55], [7.01, 4.12, 29.44], [7.83, 1.77, 28.8], [-0.01, 10.4, 48.83], [0.85, 7.92, 48.34], [2.57, 9.91, 46.24], [-0.0, 10.4, 44.22], [0.86, 7.92, 43.47], [-0.0, 10.4, 41.63], [0.86, 7.92, 40.89], [2.57, 9.91, 38.85], [-0.0, 10.4, 36.81], [0.86, 7.92, 36.07], [-0.0, 10.4, 34.22], [0.86, 7.92, 33.48], [2.61, 9.88, 31.46], [6.01, -0.0, 29.56], [0.63, 7.94, 28.8], [3.42, 7.43, 48.83], [4.29, 4.95, 48.34], [6.0, 6.94, 46.24], [3.43, 7.43, 44.22], [4.29, 4.95, 43.47], [3.43, 7.43, 41.63], [4.29, 4.95, 40.89], [6.0, 6.93, 38.85], [3.43, 7.43, 36.81], [4.29, 4.95, 36.07], [3.43, 7.43, 34.22], [4.29, 4.95, 33.48], [6.01, 6.93, 30.95], [3.06, 7.47, 29.44], [2.97, 5.53, 27.88]], "largest_force_eV_per_A": 0.074}, "notes_on_the_results": {"warnings": ["The joined cell has rearranged, moving an atom of Mg in BaMg₂P₂ by 1.6 Å, and another search could end elsewhere."]}, "run_times": ["structure search with the learned potential PET-MAD and D3 (261 atoms): 449 s on 16 vCPUs (AMD EPYC).", "r²SCAN+rVV10 potentials and edges of a bulk crystal in our DFT code, 2 runs (5 to 13 atoms): 4 to 6 s each on 16 vCPUs (AMD EPYC).", "HSE06 band edges of a bulk crystal in our DFT code, 2 runs (5 to 13 atoms): 8 to 11 s each on 16 vCPUs (AMD EPYC).", "r²SCAN+rVV10 relaxation of a slab in our DFT code (261 atoms): 5,253 s on 16 vCPUs (Intel Xeon).", "r²SCAN+rVV10 single point of a slab in our DFT code, 3 runs (105 to 261 atoms): 32 to 517 s each on 16 vCPUs (Intel Xeon).", "r²SCAN+rVV10 relaxation of a slab in our DFT code, 2 runs (105 to 156 atoms): 84 to 170 s each on 16 vCPUs (Intel Xeon)."]}